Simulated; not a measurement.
{"formula": "LiLuF4", "space_group": "I4_1/a", "property": "relaxed structure and ground state", "method": {"name": "optB88-vdW", "program": "VASP 6.6.1", "in_general": "The crystal is relaxed with density functional theory in VASP, a plane-wave PAW code, using optB88-vdW, a nonlocal van der Waals functional, with spin. DFT starts from a learned potential's guess (PET-MAD or PET-OMat) where that lies near the starting structure, and from the starting structure too where the guess goes far. A few collinear magnetic orders are tried wherever a moment survives, and the relaxation keeps the starting symmetry unless such an order lowers it. All this is at 0 K, for perfectly ordered crystals, without zero-point energy, spin–orbit coupling or a Hubbard U. VASP gives the energies, forces and stresses, and our own optimiser moves the atoms and the cell, with the stress corrected for the finite cutoff."}, "structure": {"origin_choice": 2, "cell": {"a": 5.14, "c": 10.6}, "sites": [["Li", "4a", 0, 0.25, 0.125], ["Lu", "4b", 0, 0.25, 0.625], ["F", "16f", 0.1668, 0.0318, 0.7941]], "relaxed_in": "optB88-vdW", "starting_structure": "a guess, made by putting other elements into another crystal's structure, and relaxing or resizing it with learned potentials", "before_relaxation": {"space_group": "I4_1/a", "origin_choice": 2, "cell": {"a": 5.132, "c": 10.507}, "sites": [["Li", "4a", 0, 0.25, 0.125], ["Lu", "4b", 0, 0.25, 0.625], ["F", "16f", 0.1673, 0.0328, 0.7937]]}}, "values": {"volume_Å3_per_atom": 11.67, "density_g_per_cm3": 6.12, "formation_energy_eV_per_atom": -3.932, "band_gap_eV": 7.44, "least_direct_gap_eV": 7.5, "magnetic_order": "none"}, "notes_on_the_results": {"notes": ["Relaxed LiLuF₄: space group I4_1/a, 12 atoms in the primitive cell, 11.67 Å³ per atom, 6.12 g/cm³", "Neighbours: Li has 4 F at 1.89 Å [LiF₄ tetrahedron, angles 102 to 126°]. Lu has 8 F (4 at 2.22 and 4 at 2.28 Å) [LuF₈ triangular dodecahedron]. F has 1 Li at 1.89 Å and 2 Lu at 2.22 and 2.28 Å. The shortest Li–Lu distance is 3.63 Å, Li–Li 3.69 Å and Lu–Lu 3.69 Å.", "Formation energy: −3.932 eV per atom, from bcc Li (space group Im-3m), hcp Lu (space group P6_3/mmc) and F₂ molecules.", "Magnetism: no moments survive from a start with parallel spins.", "Band gap (optB88-vdW): 7.44 eV, indirect, from a point near k = (0.27, 0.21, 0.96) to Γ. The least direct gap is 7.50 eV, at Γ. Here k is in the reciprocal axes of the conventional cell."]}, "run_times": {"this_calculation": ["The learned potential PET-MAD, first guess at the structure, which DFT may not use (12 atoms): 15 s on 4 vCPUs (Intel Xeon).", "VASP, optB88-vdW single point, 2 runs (12 atoms): 63 s (32 k-points, spin-polarised, light settings) and 87 s (128 k-points) on 16 vCPUs (AMD EPYC).", "The learned potential PET-OMat, finite-difference Hessian to precondition DFT's relaxation (12 atoms): 9 s on 4 vCPUs (Intel Xeon).", "VASP, optB88-vdW relaxation (12 atoms, 32 k-points, 3 steps): 1.7 min on 16 vCPUs (AMD EPYC).", "VASP, optB88-vdW single point with band energies (12 atoms, 75 k-points, bands at 99 k-points): 3.0 min on 16 vCPUs (AMD EPYC).", "Together these used 2.0 vCPU-hours."]}}